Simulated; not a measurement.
{"material": "I-42d AgInSe₂(110) on I4/m Ba₂CaWO₆(112)", "family": "junctions of semiconductors and insulators", "design": {"substrate": "Ba2CaWO6", "film": "AgInSe2", "fit": 1}, "method": "One abrupt interface between two stoichiometric slabs in vacuum, at 0 K, with the film strained to the substrate. Each crystal was relaxed beforehand in r²SCAN+rVV10 in VASP. The learned potential PET-MAD ranked its faces and endings, and with D3 chose the arrangement, and but for a ferromagnet set the film's thinning and inner displacements and each slab's far face, which DFT holds as they are. r²SCAN+rVV10 in our DFT code (PAW, 480 eV, dipole correction) relaxed up to 6 Å on each side of the interface, and the same atoms of each slab alone, for up to three pairs of endings. The values are those of the pair with the highest work of separation less what its two cuts cost in the potential. Band edges are those of the unstrained bulk crystals in HSE06, plus any spin–orbit shift from r²SCAN in VASP, lined up by the atoms' potentials in each slab's middle, and followed to the interface along any field there.", "check_against_measurements": {"summary": "The valence offsets were compared with published measurements on 103 pairs, whatever face was measured, and the conduction offsets on 40, many of them derived from measured gaps. They were 0.91 and 0.93 eV off (root mean square). Half of the valence offsets were within 0.38 eV, but 19 missed by over 1 eV, and the worst by 3.9 eV. Sorted afterwards, those with a face that is said to be made neutral by a partly filled plane, or with a warning of a field, did no better than predicting no change, and those with a gap of over 6 eV were about 1.2 eV off. The work and the dipole are unchecked. About a fifth of the library was added after this comparison: most of its magnets, ordered alloys and semimetals, every crystal of over 24 atoms, and those with Pr, Nd or a noble gas.", "properties": {"valence offset": {"bar": "missed, with a mean error in a change of 0.92 eV, against a bar of 0.35 and 1.76 for predicting no change", "least_change_taken_as_resolved": "0.95 eV"}, "conduction offset": {"bar": "missed, with a mean error in a change of 0.70 eV, against a bar of 0.35 and 1.42 for predicting no change", "least_change_taken_as_resolved": "0.95 eV"}}}, "known_limit": "An outer plane is only partly filled on Ba₂CaWO₆(112) (which keeps O₂ of a plane of O₄). Such a face's bare levels may be far from a real surface's, and so may the line-up where the crystals hardly bond. The comparison with measurements didn't count these among its partly filled polar planes. Where a line on other endings gives only their values, their warnings weren't printed. Such an ending may have a field, charge in its bands, next to no gap or rearranged atoms, as about half of those in a test of junctions did. Our DFT code often warns that a k-mesh, which is shifted off Γ, lacks the crystal's symmetry. For 107 bulk crystals with that warning, the HSE06 gaps were within 0.1 eV of VASP's. Its effect on the slabs is untested.", "warnings": ["Nothing tests whether the two crystals would react, or whether this interface could be grown. Other faces, endings or oxygen contents can give very different values."], "substrate": {"formula": "Ba2CaWO6", "space_group": "I4/m", "lattice_lengths_A": [5.925, 5.925, 8.382], "face": "(112)", "cells_in_the_ending": 1, "outer_planes_before_relaxing": "O₂, Ba₂CaWO₂ at 1.6 Å, O₄ at 3.1 Å", "hse06_gap_eV": 4.25, "spin_orbit_coupling_included": true, "bare_ionisation_energy_eV": 7.08, "bare_electron_affinity_eV": 2.83}, "film": {"formula": "AgInSe2", "space_group": "I-42d", "lattice_lengths_A": [6.128, 6.128, 11.779], "face": "(110)", "cells_in_the_ending": 1, "outer_planes_before_relaxing": "AgInSe₂, AgInSe₂ at 2.2 Å", "hse06_gap_eV": 0.88, "spin_orbit_coupling_included": true, "bare_ionisation_energy_eV": 5.91, "bare_electron_affinity_eV": 5.03}, "fit": "2 cells of AgInSe₂(110) on 2 of Ba₂CaWO₆(112), with [1-10] along [1-10], in 99.3 Å² and 228 atoms; the film is strained by +0.6% and −3.3% in the plane and +1.1% along its normal", "values": {"valence_offset_eV": 2.52, "conduction_offset_eV": -0.84, "work_of_separation_J_per_m2": 0.75, "shortest_distance_across_A": 2.08, "interface_dipole_eV": 1.36, "alignment": "straddling (type I), with the lower conduction edge in AgInSe₂ and the higher valence edge in AgInSe₂"}, "standard_errors": {}, "definitions": {"valence_offset_eV": "The film's valence edge less the substrate's.", "conduction_offset_eV": "The film's conduction edge less the substrate's.", "work_of_separation_J_per_m2": "The energy to part the interface into two relaxed slabs, with the film still strained.", "shortest_distance_across_A": "The shortest distance between an atom of the substrate and one of the film.", "interface_dipole_eV": "How far joining raises the film's levels against the substrate's, from where a common vacuum level puts them."}, "search": ["the learned potential PET-MAD, with D3's dispersion, relaxed 64 placings of 2 pairs of endings, and has a work of separation of 0.78 J/m² for this one", "Ba₂CaWO₆ ends, before relaxing and in one cell of its face, in O₂, Ba₂CaWO₂ at 1.6 Å, O₄ at 3.1 Å", "AgInSe₂ ends, before relaxing and in one cell of its face, in AgInSe₂, AgInSe₂ at 2.2 Å"], "other_endings": ["in the same DFT with Ba₂CaWO₆ ending in O₂, Ba₂CaWO₂ at 1.4 Å, O₄ at 2.8 Å, which ranks 0.05 J/m² behind: valence offset +1.77 eV, conduction offset −1.59 eV, dipole +1.16 eV and work of separation 0.66 J/m²"], "bonding": "shortest distance across 2.08 Å (In–O, the film's atom first); contacts within 1.17 times their covalent radii and 0.7 Å of both atoms' shortest: In–O 2.0 per nm² at 2.08–2.28 Å, Ag–O 1.0 per nm² at 2.16 Å, Se–Ca 2.0 per nm² at 3.16–3.17 Å, Se–Ba 4.0 per nm² at 3.35–3.70 Å", "structure": {"cell_A": [[0.0, 8.379, 0.0], [-11.852, 0.0, 0.0], [0.0, 0.0, 57.6]], "symbols": "O O O Ba Ba Ca W O O O O O O Ba Ba Ca W O O O O O O Ba Ba Ca W O O O O O O Ba Ba Ca W O O O O O O Ba Ba Ca W O O O O O O Ba Ba Ca W O O O O O O Ba Ba Ca W O O O O O O Ba Ba Ca W O O O O O O Ba Ba Ca W O O O O O O Ba Ba Ca W O O O O O O Ba Ba Ca W O O O O O O Ba Ba Ca W O O O O O O Ba Ba Ca W O O O O O O Ba Ba Ca W O O O Se Ag In Se Se Ag In Se Se Ag In Se Se Ag In Se Se Ag In Se Se Ag In Se Se Ag In Se Se Ag In Se Se Ag In Se Se Ag In Se Se Ag In Se Se Ag In Se Se Ag In Se Se Ag In Se Se Ag In Se Se Ag In Se Se Ag In Se Se Ag In Se Se Ag In Se Se Ag In Se Se Ag In Se Se Ag In Se", "substrate_atoms": 140, "positions_from_the_learned_potential_A": [[-3.67, 8.37, 6.68], [-1.32, 4.2, 6.73], [-11.72, 2.3, 7.86], [-2.87, 6.35, 7.71], [-2.87, 2.01, 7.71], [-5.63, 8.37, 7.61], [-6.0, 4.18, 8.03], [-5.77, 6.07, 7.88], [-1.03, 4.18, 9.55], [-4.17, 4.17, 8.64], [-1.62, 8.37, 9.34], [-4.4, 0.03, 9.5], [-2.97, 6.45, 10.72], [-5.93, 1.96, 10.84], [-5.92, 6.4, 10.85], [-2.99, 4.19, 10.73], [-2.96, 8.37, 10.71], [-2.91, 1.92, 10.78], [-4.32, 8.38, 12.12], [-1.6, 8.32, 12.12], [-4.56, 4.19, 12.36], [-1.35, 4.24, 12.36], [-0.03, 2.27, 13.68], [-2.96, 6.28, 13.72], [-2.96, 2.09, 13.72], [-5.92, 0.0, 13.72], [-5.92, 4.19, 13.72], [-5.88, 6.11, 13.76], [-1.35, 4.19, 15.08], [-4.56, 4.14, 15.08], [-1.6, 0.0, 15.33], [-4.32, 0.05, 15.33], [-3.0, 6.46, 16.65], [-5.92, 2.09, 16.69], [-5.92, 6.28, 16.69], [-2.96, 4.19, 16.69], [-2.96, 0.0, 16.69], [-2.92, 1.92, 16.72], [-4.32, 0.0, 18.04], [-1.6, 8.32, 18.04], [-4.56, 4.19, 18.29], [-1.36, 4.24, 18.29], [-0.04, 2.27, 19.61], [-2.96, 6.28, 19.65], [-2.96, 2.09, 19.65], [-5.92, 0.0, 19.65], [-5.92, 4.19, 19.65], [-5.89, 6.11, 19.69], [-1.36, 4.19, 21.01], [-4.57, 4.14, 21.01], [-1.6, 0.0, 21.25], [-4.32, 0.05, 21.25], [-3.0, 6.47, 22.62], [-5.94, 1.95, 22.5], [-5.92, 6.45, 22.5], [-2.95, 4.2, 22.59], [-2.95, 0.01, 22.67], [-2.93, 1.93, 22.67], [-4.29, 0.02, 24.05], [-1.55, 8.36, 23.96], [-4.97, 4.18, 23.65], [-1.75, 4.24, 24.64], [-0.22, 2.36, 25.46], [-3.03, 6.38, 25.61], [-3.04, 2.07, 25.57], [-6.09, 8.36, 25.88], [-11.8, 4.21, 25.29], [-6.09, 6.06, 25.33], [-4.46, 4.22, 26.35], [-2.16, 0.09, 26.97], [-9.59, 8.37, 6.68], [-7.25, 4.2, 6.73], [-5.79, 2.3, 7.86], [-8.79, 6.35, 7.71], [-8.8, 2.01, 7.71], [-11.56, 8.37, 7.61], [-0.07, 4.18, 8.03], [-11.7, 6.07, 7.88], [-6.96, 4.18, 9.55], [-10.09, 4.17, 8.64], [-7.54, 8.37, 9.34], [-10.33, 0.03, 9.5], [-8.9, 6.45, 10.72], [-0.0, 1.96, 10.84], [-11.85, 6.4, 10.85], [-8.92, 4.19, 10.73], [-8.89, 8.37, 10.71], [-8.83, 1.92, 10.78], [-10.24, 8.38, 12.12], [-7.53, 8.32, 12.12], [-10.49, 4.19, 12.36], [-7.28, 4.24, 12.36], [-5.96, 2.27, 13.68], [-8.88, 6.28, 13.72], [-8.88, 2.09, 13.72], [-11.85, 0.0, 13.72], [-11.85, 4.19, 13.72], [-11.81, 6.11, 13.76], [-7.28, 4.19, 15.08], [-10.49, 4.14, 15.08], [-7.53, 0.0, 15.33], [-10.24, 0.05, 15.33], [-8.92, 6.46, 16.65], [-11.85, 2.09, 16.69], [-11.85, 6.28, 16.69], [-8.89, 4.19, 16.69], [-8.89, 0.0, 16.69], [-8.85, 1.92, 16.72], [-10.24, 0.0, 18.04], [-7.53, 8.32, 18.04], [-10.49, 4.19, 18.29], [-7.28, 4.24, 18.29], [-5.96, 2.27, 19.61], [-8.89, 6.28, 19.65], [-8.89, 2.09, 19.65], [-11.85, 0.0, 19.65], [-11.85, 4.19, 19.65], [-11.81, 6.11, 19.69], [-7.28, 4.19, 21.01], [-10.49, 4.14, 21.01], [-7.53, 0.0, 21.25], [-10.25, 0.05, 21.25], [-8.95, 6.47, 22.61], [-11.84, 1.97, 22.51], [-11.84, 6.45, 22.52], [-8.86, 4.19, 22.61], [-8.88, 0.01, 22.66], [-8.9, 1.92, 22.65], [-10.24, 0.01, 24.05], [-7.46, 8.37, 23.9], [-10.84, 4.22, 23.79], [-7.72, 4.18, 24.68], [-6.07, 2.32, 25.39], [-8.95, 6.35, 25.57], [-8.93, 1.99, 25.59], [-0.18, 0.04, 25.95], [-5.86, 4.19, 25.2], [-0.16, 6.06, 25.54], [-10.44, 4.16, 26.55], [-8.09, 8.33, 26.69], [-10.8, 2.13, 50.92], [-9.67, 4.06, 49.69], [-3.88, 4.34, 49.78], [-10.94, 6.31, 50.37], [-1.86, 4.06, 48.21], [-5.86, 6.32, 48.51], [-6.4, 2.05, 48.2], [-7.68, 4.31, 48.09], [-10.83, 6.32, 46.07], [-3.31, 4.24, 46.02], [-9.26, 4.28, 46.03], [-10.79, 2.18, 46.04], [-7.82, 4.26, 43.88], [-6.26, 2.16, 43.84], [-6.3, 6.35, 43.85], [-1.9, 4.25, 43.82], [-10.79, 2.15, 41.69], [-9.22, 4.25, 41.66], [-3.34, 4.25, 41.66], [-10.78, 6.35, 41.63], [-1.9, 4.26, 39.5], [-6.26, 6.35, 39.46], [-6.3, 2.16, 39.47], [-7.82, 4.25, 39.44], [-10.79, 6.34, 37.3], [-3.29, 4.25, 37.28], [-9.26, 4.25, 37.28], [-10.78, 2.16, 37.25], [-7.82, 4.26, 35.12], [-6.26, 2.16, 35.08], [-6.3, 6.35, 35.09], [-1.9, 4.25, 35.06], [-10.73, 2.25, 32.95], [-8.9, 4.24, 32.68], [-3.31, 4.21, 32.89], [-10.67, 6.24, 32.98], [-1.88, 4.35, 30.71], [-6.12, 5.95, 30.55], [-6.38, 2.04, 30.62], [-7.94, 4.08, 30.28], [-10.76, 6.42, 28.8], [-8.35, 8.32, 28.79], [-10.24, 3.93, 28.78], [-10.7, 1.46, 28.56], [-4.87, 6.32, 50.92], [-3.74, 8.25, 49.69], [-9.81, 0.15, 49.78], [-5.01, 2.12, 50.37], [-7.79, 8.25, 48.21], [-11.78, 2.13, 48.51], [-0.48, 6.24, 48.2], [-1.75, 0.12, 48.09], [-4.9, 2.13, 46.07], [-9.24, 0.05, 46.02], [-3.33, 0.09, 46.03], [-4.86, 6.37, 46.04], [-1.9, 0.07, 43.88], [-0.33, 6.35, 43.84], [-0.37, 2.16, 43.85], [-7.82, 0.06, 43.82], [-4.86, 6.34, 41.69], [-3.29, 0.06, 41.66], [-9.26, 0.06, 41.66], [-4.86, 2.16, 41.63], [-7.82, 0.07, 39.5], [-0.33, 2.16, 39.46], [-0.37, 6.35, 39.47], [-1.9, 0.06, 39.44], [-4.86, 2.15, 37.3], [-9.22, 0.06, 37.28], [-3.34, 0.06, 37.28], [-4.86, 6.35, 37.25], [-1.9, 0.07, 35.12], [-0.33, 6.35, 35.08], [-0.37, 2.16, 35.09], [-7.82, 0.06, 35.06], [-4.89, 6.26, 32.89], [-3.54, 0.07, 33.06], [-9.35, 0.08, 32.96], [-4.95, 2.23, 32.82], [-7.56, 8.18, 31.13], [-0.2, 2.34, 30.59], [-0.37, 6.47, 30.92], [-1.81, 0.21, 31.04], [-4.78, 2.04, 28.59], [-3.98, 4.46, 29.05], [-3.07, 0.07, 28.83], [-4.91, 6.75, 28.37]], "relaxed_positions_A": [[-3.67, 8.37, 6.68], [-1.32, 4.2, 6.73], [-11.72, 2.3, 7.86], [-2.87, 6.35, 7.71], [-2.87, 2.01, 7.71], [-5.63, 8.37, 7.61], [-6.0, 4.18, 8.03], [-5.77, 6.07, 7.88], [-1.03, 4.18, 9.55], [-4.17, 4.17, 8.64], [-1.62, 8.37, 9.34], [-4.4, 0.03, 9.5], [-2.97, 6.45, 10.72], [-5.93, 1.96, 10.84], [-5.92, 6.4, 10.85], [-2.99, 4.19, 10.73], [-2.96, 8.37, 10.71], [-2.91, 1.92, 10.78], [-4.32, 8.38, 12.12], [-1.6, 8.32, 12.12], [-4.56, 4.19, 12.36], [-1.35, 4.24, 12.36], [-0.03, 2.27, 13.68], [-2.96, 6.28, 13.72], [-2.96, 2.09, 13.72], [-5.92, 0.0, 13.72], [-5.92, 4.19, 13.72], [-5.88, 6.11, 13.76], [-1.35, 4.19, 15.08], [-4.56, 4.14, 15.08], [-1.6, 0.0, 15.33], [-4.32, 0.05, 15.33], [-3.0, 6.46, 16.65], [-5.92, 2.09, 16.69], [-5.92, 6.28, 16.69], [-2.96, 4.19, 16.69], [-2.96, 0.0, 16.69], [-2.92, 1.92, 16.72], [-4.32, 0.0, 18.04], [-1.6, 8.32, 18.04], [-4.56, 4.19, 18.29], [-1.36, 4.24, 18.29], [-0.04, 2.27, 19.61], [-2.96, 6.28, 19.65], [-2.96, 2.09, 19.65], [-5.92, 0.0, 19.65], [-5.92, 4.19, 19.65], [-5.89, 6.11, 19.69], [-1.36, 4.19, 21.01], [-4.57, 4.14, 21.01], [-1.6, 0.0, 21.25], [-4.32, 0.05, 21.25], [-3.0, 6.47, 22.6], [-5.93, 1.94, 22.51], [-5.92, 6.45, 22.51], [-2.94, 4.2, 22.6], [-2.95, 0.01, 22.67], [-2.93, 1.93, 22.66], [-4.29, 0.01, 24.04], [-1.55, 8.36, 23.95], [-5.0, 4.18, 23.62], [-1.78, 4.24, 24.67], [-0.2, 2.34, 25.39], [-3.03, 6.37, 25.62], [-3.05, 2.07, 25.57], [-6.1, 8.36, 25.89], [-11.81, 4.21, 25.27], [-6.09, 6.06, 25.29], [-4.47, 4.21, 26.33], [-2.2, 0.08, 26.95], [-9.59, 8.37, 6.68], [-7.25, 4.2, 6.73], [-5.79, 2.3, 7.86], [-8.79, 6.35, 7.71], [-8.8, 2.01, 7.71], [-11.56, 8.37, 7.61], [-0.07, 4.18, 8.03], [-11.7, 6.07, 7.88], [-6.96, 4.18, 9.55], [-10.09, 4.17, 8.64], [-7.54, 8.37, 9.34], [-10.33, 0.03, 9.5], [-8.9, 6.45, 10.72], [-0.0, 1.96, 10.84], [-11.85, 6.4, 10.85], [-8.92, 4.19, 10.73], [-8.89, 8.37, 10.71], [-8.83, 1.92, 10.78], [-10.24, 8.38, 12.12], [-7.53, 8.32, 12.12], [-10.49, 4.19, 12.36], [-7.28, 4.24, 12.36], [-5.96, 2.27, 13.68], [-8.88, 6.28, 13.72], [-8.88, 2.09, 13.72], [-11.85, 0.0, 13.72], [-11.85, 4.19, 13.72], [-11.81, 6.11, 13.76], [-7.28, 4.19, 15.08], [-10.49, 4.14, 15.08], [-7.53, 0.0, 15.33], [-10.24, 0.05, 15.33], [-8.92, 6.46, 16.65], [-11.85, 2.09, 16.69], [-11.85, 6.28, 16.69], [-8.89, 4.19, 16.69], [-8.89, 0.0, 16.69], [-8.85, 1.92, 16.72], [-10.24, 0.0, 18.04], [-7.53, 8.32, 18.04], [-10.49, 4.19, 18.29], [-7.28, 4.24, 18.29], [-5.96, 2.27, 19.61], [-8.89, 6.28, 19.65], [-8.89, 2.09, 19.65], [-11.85, 0.0, 19.65], [-11.85, 4.19, 19.65], [-11.81, 6.11, 19.69], [-7.28, 4.19, 21.01], [-10.49, 4.14, 21.01], [-7.53, 0.0, 21.25], [-10.25, 0.05, 21.25], [-8.94, 6.46, 22.6], [-11.83, 1.96, 22.52], [-11.84, 6.45, 22.53], [-8.85, 4.19, 22.63], [-8.88, 0.01, 22.67], [-8.9, 1.93, 22.65], [-10.24, 0.0, 24.05], [-7.46, 8.37, 23.89], [-10.86, 4.22, 23.76], [-7.75, 4.17, 24.71], [-6.06, 2.31, 25.33], [-8.95, 6.35, 25.6], [-8.93, 2.0, 25.62], [-0.21, 0.04, 25.95], [-5.87, 4.19, 25.19], [-0.15, 6.07, 25.47], [-10.47, 4.16, 26.55], [-8.09, 8.34, 26.68], [-10.82, 2.13, 50.93], [-9.69, 4.06, 49.71], [-3.9, 4.34, 49.79], [-10.96, 6.31, 50.38], [-1.88, 4.06, 48.23], [-5.88, 6.32, 48.53], [-6.43, 2.05, 48.22], [-7.7, 4.31, 48.1], [-10.85, 6.32, 46.08], [-3.34, 4.24, 46.04], [-9.28, 4.28, 46.04], [-10.81, 2.18, 46.06], [-7.84, 4.26, 43.89], [-6.28, 2.16, 43.86], [-6.32, 6.35, 43.86], [-1.92, 4.24, 43.83], [-10.81, 2.15, 41.7], [-9.24, 4.25, 41.67], [-3.36, 4.25, 41.67], [-10.81, 6.35, 41.64], [-1.92, 4.26, 39.51], [-6.28, 6.35, 39.48], [-6.32, 2.16, 39.48], [-7.85, 4.24, 39.45], [-10.81, 6.34, 37.32], [-3.31, 4.25, 37.29], [-9.28, 4.25, 37.29], [-10.81, 2.16, 37.26], [-7.84, 4.26, 35.13], [-6.28, 2.16, 35.1], [-6.32, 6.35, 35.1], [-1.92, 4.24, 35.07], [-10.73, 2.26, 32.97], [-8.9, 4.26, 32.66], [-3.33, 4.22, 32.91], [-10.69, 6.25, 32.97], [-1.88, 4.34, 30.74], [-6.15, 6.01, 30.56], [-6.41, 2.07, 30.62], [-7.98, 4.11, 30.21], [-10.92, 6.41, 28.74], [-8.64, 8.26, 28.76], [-10.31, 3.92, 28.82], [-10.86, 1.47, 28.52], [-4.9, 6.32, 50.93], [-3.76, 8.25, 49.71], [-9.83, 0.15, 49.79], [-5.03, 2.12, 50.38], [-7.81, 8.25, 48.23], [-11.8, 2.13, 48.53], [-0.5, 6.24, 48.22], [-1.77, 0.12, 48.1], [-4.92, 2.13, 46.08], [-9.26, 0.05, 46.04], [-3.35, 0.09, 46.04], [-4.88, 6.37, 46.06], [-1.92, 0.07, 43.89], [-0.35, 6.35, 43.86], [-0.39, 2.16, 43.86], [-7.85, 0.06, 43.83], [-4.88, 6.34, 41.7], [-3.31, 0.06, 41.67], [-9.28, 0.06, 41.67], [-4.88, 2.16, 41.64], [-7.84, 0.07, 39.51], [-0.35, 2.16, 39.48], [-0.39, 6.35, 39.48], [-1.92, 0.06, 39.45], [-4.88, 2.15, 37.32], [-9.24, 0.06, 37.29], [-3.36, 0.06, 37.29], [-4.88, 6.35, 37.26], [-1.92, 0.07, 35.13], [-0.35, 6.35, 35.1], [-0.39, 2.16, 35.1], [-7.85, 0.06, 35.07], [-4.93, 6.25, 32.9], [-3.6, 0.09, 33.11], [-9.35, 0.08, 32.96], [-4.99, 2.25, 32.82], [-7.63, 8.22, 31.05], [-0.25, 2.27, 30.68], [-0.4, 6.5, 30.94], [-1.89, 0.2, 31.05], [-4.82, 2.08, 28.58], [-3.99, 4.49, 29.14], [-3.13, 0.07, 28.81], [-4.95, 6.73, 28.35]], "largest_force_eV_per_A": 0.078}, "run_times": ["structure search with the learned potential PET-MAD and D3 (228 atoms): 863 s on 16 vCPUs (AMD EPYC).", "r²SCAN+rVV10 potentials and edges of a bulk crystal in our DFT code, 2 runs (8 to 10 atoms): 7 to 16 s each on 16 vCPUs (AMD EPYC, Intel Xeon).", "HSE06 band edges of a bulk crystal in our DFT code, 2 runs (8 to 10 atoms): 11 to 14 s each on 16 vCPUs (AMD EPYC).", "r²SCAN+rVV10 relaxation of a slab in our DFT code, 5 runs (88 to 228 atoms): 108 to 2,443 s each on 16 vCPUs (AMD EPYC, Intel Xeon).", "r²SCAN+rVV10 single point of a slab in our DFT code, 2 runs (228 atoms): 397 to 521 s each on 60 vCPUs (AMD EPYC).", "r²SCAN+rVV10 single point of a slab in our DFT code, 3 runs (88 to 140 atoms): 88 to 395 s each on 16 vCPUs (AMD EPYC, Intel Xeon)."]}